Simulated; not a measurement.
{"film": "amorphous In–Ga–Zn oxide (In:Ga:Zn = 5:1:3)", "defect": "one H in an oxygen vacancy", "series": "Single H atoms in oxygen vacancies in amorphous In–Ga–Zn oxide (In:Ga:Zn = 5:1:3), from site to site", "method": "Plane-wave PAW DFT in our DFT code, at the one k-point (¼, ¼, ¼) and at the film's own fixed lattice. r²SCAN found the structures, with the middle of a smooth cutoff at 330 eV in the searches and then at 540 eV. HSE06, DD-PBE0 and HISS are single points at those structures, at 510 eV. DD-PBE0 has 1/ε∞ = 0.255 of exact exchange, by the film's calculated ε∞, and HISS is a double range-separated hybrid. An even number of electrons was relaxed without spin, and then tested for a lower magnetic state in r²SCAN, but in the hybrids only at saddles with a narrow gap. \"HSE06, relaxed\" is no single point, but has each structure converged again in HSE06. At each charge DFT relaxed starting structures about the site, and for a full shell that stayed there a learned potential proposed more. The lowest form at the site was taken, which needn't be the lowest in the cell. Where hops were searched, it then settled, step by step, into any lower minimum that it reaches with its electrons kept, either over less than 0.2 eV or, if that minimum is no hop away, by a way no higher than its lowest hop. Values are for the settled form unless they say otherwise. Only forms with the H on metal were searched, and a hydroxyl beside trapped electrons may lie lower. Further electrons count as the defect's if a metal within 4.2 Å of the H has a good share of them, so their trap may be a new bond beside it. Some starts at −1 moved metals or an O by 1 to 3 Å to make room for one, and how fast such a form arises is unknown. The learned potential followed up only the first round of those starts, and only where that gave a new or lower form. A hop moves an O or H by over 1.5 Å to another site, or changes what an H is bonded to. It keeps any trapped electrons at every minimum and saddle on its way, and in r²SCAN has a barrier back of at least 0.15 eV. Its barrier is r²SCAN's highest saddle over the start, with no zero-point energy or correction for images. Where it has several, those within 0.1 eV of that one were tested too, and some lower ones, as where its prefactor is large. Its rate adds the waiting time over any of them that lengthens the wait by a quarter or more in some method. An untested one may still be the slowest. A rate is along that one way, and counts no time in any minimum but the start. A hop's end may fall further. A single hop may be undone, so these aren't the activation energies of diffusion. Climbing-image nudged elastic bands (NEBs) ran towards the likeliest neighbouring minima. A saddle was sought at each hump, and any that converged was relaxed down both sides, until saddles, or NEBs with no hump, joined the two ends, or a few rounds had run. The lowest hops found are given, with each sort of end in turn. Rates are from harmonic transition-state theory with quantum modes and no thermal expansion, times Skodje and Truhlar's tunnelling factor for a parabolic barrier. A prefactor is one saddle's rate divided by exp(−barrier/kT), so it includes the zero-point energy, which the barrier leaves out. Every method's rate has r²SCAN's prefactor, in which any other mode within 15 cm⁻¹ of zero counts as 15. The modes are the whole cell's, at the lower cutoff. Structures and charges are r²SCAN's. In, Ga and Zn count as bonded to O within 2.65, 2.35 and 2.5 Å, and to H within 2.45, 2.2 and 2.25. A bond to O is broken or made if it passes that by 0.15 Å on both sides. Coordinates are in Å from the O, the vacant site, the H or the middle of two H.", "film's_making": "The film is modelled by 6 cubic, periodic and stoichiometric cells of 168 atoms, with no surface and no hydrogen of their own. A learned potential cooled each from a melt, at 10 K/ps from 1,900 to 700 K, at no pressure. 2 more of this film's cells were dropped for beginning to crystallise. r²SCAN relaxed the cells to zero pressure, though a cube keeps a shear stress of about 1 GPa, and aged them: it put a vacancy (neutral, and +2) or a proton at each O, or a hydride beside each metal atom, relaxed, undid that and relaxed again, and kept any form that was over 0.04 eV lower with no O–O or metal–metal bond. A wider search can still find lower ones. A sputtered or ALD film isn't made so, and its structure may differ.", "known_errors": "At 34 sites r²SCAN's search was repeated with twice the effort and another seed. Of their 50 lowest barriers, 37 stayed within 0.05 eV. The rest moved by a median of 24%, and three several-fold, mostly as the defect began in another form. At the full cutoff and with opposite finite differences, 12 hops' r²SCAN prefactors moved by 0.08 of a decade (root mean square; 20%), but the harmonic approximation itself wasn't tested. Converged again in cells eight times as large, in r²SCAN at the lower cutoff, 61 barriers moved by 0.10 eV (root mean square; 12% of their mean), and most where the defect rearranges the film widely. Nine more had saddles whose filled level lay over r²SCAN's conduction edge or within 0.3 eV of it, and at least four of those ionised. Even with their electrons kept at the defect, the nine fell by 25% on average (17% in HSE06 at those structures), and two by over 75%. At the same structures, 31 r²SCAN barriers differed in VASP by 0.05 eV (root mean square; 6%). Against the RPA at the same structures, 36 barriers of defects with H were on average 12% lower in r²SCAN, and 7 to 8% in HSE06 and DD-PBE0, while HISS's scattered by 12%. For 24 of bare vacancies, the root mean square difference was 5% in HSE06 and DD-PBE0, 10% in r²SCAN and 14% in HISS.", "lab_check": "We found no measured barrier or rate that is known to be this defect's, so these values are unchecked. Models of films' anneals and transistors' drift that were built on like calculations have missed their tests against measurements.", "cell": {"atoms": "In40 Ga8 Zn24 O96", "side_Å": 12.89, "film's_density_g/cm³": 6.31}, "site": "cell 6, site 143 (In2Zn2), an O that was chosen at random, apart from its cell's others", "charges": [{"charge": "+1", "start": {"vacant_O_site_in_the_perfect_film": {"its_metals_(and_how_many_O_each_has)": "Zn at 1.99 Å (4 O), In at 2.08 Å (5 O), Zn at 2.12 Å (5 O), In at 2.19 Å (5 O)", "Bader_charge_e": -1.27, "electron's_potential_energy_over_the_mean_at_O_eV": -0.25}, "hydrogen_is": "H on metal", "hydrogen": [{"nearest_O_Å": 2.608, "its_metals": "Zn at 1.70 Å (3 O), In at 1.94 Å (6 O)", "Bader_charge_e": -0.43}]}, "search": "87 relaxations at neighbouring places, 52 NEBs and 45 saddles", "ionising": "It can give electrons to the conduction band, as it becomes a hydroxyl. In r²SCAN the lowest such way found has its top 0.77 eV over the start. That is only an upper bound, and has no rate, since the band lies well over its true edge at this k-point. That way is lower than any hop that was found at this charge, so in r²SCAN it would probably ionise first.", "hops": [{"hop": "H moves among the metals", "saddles_on_the_way": 3, "H_moves_Å": [1.71], "film's_change": {"furthest_move": "Zn by 1.04 Å", "move_over_0.5_Å": "1 Zn, 7 O, 1 In and 1 Ga", "bonds_broken": "4 In–O, 1 Ga–O and 2 Zn–O", "bonds_made": "2 In–O and 1 Zn–O"}, "saddle": {"its_unstable_mode_moves_most": "H", "hydrogen": [{"nearest_O_Å": 2.544, "its_metals": "Zn at 1.61 Å (3 O), In at 2.04 Å (4 O)", "Bader_charge_e": -0.41}], "atoms_within_3.5_Å_of_the_moving_H_xyz": "H 0.00 0.00 0.00; Zn -1.20 -0.74 -0.77; In 1.93 -0.14 -0.65; Zn -0.58 2.36 -0.48; O 1.47 1.95 -0.73; O 1.96 -1.22 1.12; O -1.91 1.16 -1.29; O 0.28 -2.41 -0.94; O -0.15 2.33 1.40; O -2.54 -2.00 -0.09; In -1.16 1.30 2.87; O 1.91 -0.82 -2.70", "imaginary_wavenumber_cm⁻¹": 43}, "end": {"hydrogen_is": "H on metal", "hydrogen": [{"nearest_O_Å": 2.625, "its_metals": "Zn at 1.67 Å (3 O), In at 1.96 Å (4 O)", "Bader_charge_e": -0.44}]}, "end_over_the_start_eV": {"r²SCAN": 0.49, "HSE06": 0.32, "DD-PBE0": 0.31, "HISS": 0.03, "HSE06, relaxed": 0.3}, "barrier_eV": {"r²SCAN": 0.83, "HSE06": 0.68, "DD-PBE0": 0.68, "HISS": 0.47, "HSE06, relaxed": 0.71}, "barrier's_range_across_methods": {"eV": 0.37, "percent_of_their_mean": 54}, "zero-point_change_eV": 0.06, "rates": {"100 °C": {"prefactor_THz": 1.9, "log10_of_the_rate_per_second": {"r²SCAN": 1.0, "HSE06": 3.1, "DD-PBE0": 3.1, "HISS": 6.0, "HSE06, relaxed": 2.7}, "range_in_decades": 5.0, "H's_rate_over_D's": 0.9}, "250 °C": {"prefactor_THz": 2.9, "log10_of_the_rate_per_second": {"r²SCAN": 4.4, "HSE06": 5.9, "DD-PBE0": 5.9, "HISS": 8.0, "HSE06, relaxed": 5.6}, "range_in_decades": 3.5, "H's_rate_over_D's": 0.9}, "400 °C": {"prefactor_THz": 3.5, "log10_of_the_rate_per_second": {"r²SCAN": 6.3, "HSE06": 7.4, "DD-PBE0": 7.5, "HISS": 9.0, "HSE06, relaxed": 7.2}, "range_in_decades": 2.7, "H's_rate_over_D's": 1.0}}}, {"hop": "from H on metal to a hydroxyl", "saddles_on_the_way": 2, "H_moves_Å": [2.02], "film's_change": {"furthest_move": "O by 1.10 Å", "move_over_0.5_Å": "5 O and 2 Zn", "bonds_broken": "4 In–O and 4 Zn–O", "bonds_made": "3 In–O and 4 Zn–O"}, "saddle": {"its_unstable_mode_moves_most": "H", "hydrogen": [{"nearest_O_Å": 1.502, "its_metals": "In at 2.08 Å (4 O)", "Bader_charge_e": -0.01}], "atoms_within_3.5_Å_of_the_moving_H_xyz": "H 0.00 0.00 0.00; O 1.27 -0.64 -0.48; In -1.15 1.42 1.01; In -0.66 -2.01 1.69; O 1.27 -1.41 2.18; In 1.59 0.11 -2.45; In 2.71 -0.13 1.08; O 0.30 1.57 2.54; O -0.15 -1.71 -2.55; Zn -1.80 -0.57 -2.54; O -0.57 -3.12 -0.14; In 1.28 -2.81 -1.11; O -0.52 3.25 -0.31; O 1.06 2.10 -2.35; In 1.51 3.11 -0.53", "imaginary_wavenumber_cm⁻¹": 1280}, "end": {"hydrogen_is": "a hydroxyl", "hydrogen": [{"nearest_O_Å": 0.976, "next_O_Å": 2.53, "between_those_O_Å": 2.74, "nearest_O's_metals": "In at 2.18 Å (5 O), In at 2.23 Å (5 O), In at 2.29 Å (6 O)", "Bader_charge_e": 0.53}], "trapped_electrons": {"of_the_highest_filled_level": "In with 4 O has 20% (and gains 0.73 e), Zn with 3 O has 10% (and gains 0.26 e)", "closest_of_those_metals": "In–Zn at 3.29 Å, against 3.71 in the perfect film"}}, "end_over_the_start_eV": {"r²SCAN": 0.16, "HSE06": 0.03, "DD-PBE0": 0.05, "HISS": 0.18, "HSE06, relaxed": 0.03}, "barrier_eV": {"r²SCAN": 1.18, "HSE06": 1.2, "DD-PBE0": 1.22, "HISS": 1.43, "HSE06, relaxed": 1.2}, "barrier's_range_across_methods": {"eV": 0.25, "percent_of_their_mean": 20}, "zero-point_change_eV": -0.08, "rates": {"100 °C": {"prefactor_THz": 7400.0, "log10_of_the_rate_per_second": {"r²SCAN": -0.1, "HSE06": -0.3, "DD-PBE0": -0.6, "HISS": -3.5, "HSE06, relaxed": -0.3}, "range_in_decades": 3.3, "H's_rate_over_D's": 4.2}, "250 °C": {"prefactor_THz": 2400.0, "log10_of_the_rate_per_second": {"r²SCAN": 4.0, "HSE06": 3.8, "DD-PBE0": 3.6, "HISS": 1.6, "HSE06, relaxed": 3.8}, "range_in_decades": 2.4, "H's_rate_over_D's": 2.3}, "400 °C": {"prefactor_THz": 1600.0, "log10_of_the_rate_per_second": {"r²SCAN": 6.3, "HSE06": 6.2, "DD-PBE0": 6.1, "HISS": 4.5, "HSE06, relaxed": 6.2}, "range_in_decades": 1.9, "H's_rate_over_D's": 1.8}}, "notes": ["Its prefactor is unusually large, as the modes are much softer at the saddle. The harmonic rate may be too high, or another of its saddles may limit it."]}, {"hop": "from H on metal to a hydroxyl", "saddles_on_the_way": 4, "H_moves_Å": [3.39], "film's_change": {"furthest_move": "In by 1.18 Å", "move_over_0.5_Å": "1 In, 6 O and 2 Zn", "bonds_broken": "5 In–O, 1 Ga–O and 3 Zn–O", "bonds_made": "3 In–O, 1 Ga–O and 4 Zn–O"}, "saddle": {"its_unstable_mode_moves_most": "H", "hydrogen": [{"nearest_O_Å": 1.476, "its_metals": "In at 1.96 Å (4 O), In at 2.02 Å (5 O)", "Bader_charge_e": -0.07}], "atoms_within_3.5_Å_of_the_moving_H_xyz": "H 0.00 0.00 0.00; O 0.37 1.24 0.71; In -0.28 -1.88 -0.48; In -1.32 1.37 -0.68; O 1.65 -1.67 0.38; O -2.31 0.77 1.20; In -0.62 0.99 2.62; O 1.66 -1.07 -2.30; In 2.97 -0.38 -0.75; Ga -2.68 -1.04 1.39; O -2.55 -1.95 -0.20; O 3.20 0.59 1.21; In 2.04 2.42 1.45", "imaginary_wavenumber_cm⁻¹": 1218}, "end": {"hydrogen_is": "a hydroxyl", "hydrogen": [{"nearest_O_Å": 1.01, "next_O_Å": 1.61, "between_those_O_Å": 2.62, "nearest_O's_metals": "In at 2.18 Å (5 O), In at 2.21 Å (6 O), In at 2.34 Å (5 O)", "Bader_charge_e": 0.61}], "trapped_electrons": {"of_the_highest_filled_level": "In with 4 O has 17% (and gains 0.57 e), In with 5 O has 16% (and gains 0.48 e)", "closest_of_those_metals": "In–In at 2.89 Å, against 3.48 in the perfect film"}}, "end_over_the_start_eV": {"r²SCAN": -0.6, "HSE06": -0.78, "DD-PBE0": -0.76, "HISS": -0.67}, "barrier_eV": {"r²SCAN": 1.24, "HSE06": 1.17, "DD-PBE0": 1.2, "HISS": 1.31, "HSE06, relaxed": 1.16}, "barrier's_range_across_methods": {"eV": 0.15, "percent_of_their_mean": 12}, "zero-point_change_eV": -0.04, "rates": {"100 °C": {"prefactor_THz": 290.0, "log10_of_the_rate_per_second": {"r²SCAN": -2.3, "HSE06": -1.4, "DD-PBE0": -1.7, "HISS": -3.2, "HSE06, relaxed": -1.3}, "range_in_decades": 2.0, "H's_rate_over_D's": 3.4}, "250 °C": {"prefactor_THz": 130.0, "log10_of_the_rate_per_second": {"r²SCAN": 2.1, "HSE06": 2.8, "DD-PBE0": 2.6, "HISS": 1.5, "HSE06, relaxed": 2.9}, "range_in_decades": 1.4, "H's_rate_over_D's": 2.0}, "400 °C": {"prefactor_THz": 93.0, "log10_of_the_rate_per_second": {"r²SCAN": 4.7, "HSE06": 5.2, "DD-PBE0": 5.0, "HISS": 4.2, "HSE06, relaxed": 5.3}, "range_in_decades": 1.1, "H's_rate_over_D's": 1.7}}, "notes": ["At the end, relaxing in HSE06 led to another structure, with a move of 0.6 Å, so that has no value."]}]}], "note_on_the_runs": "A run of rough relaxations has up to four, with the time of all and the steps of the longest.", "run_times": ["rough r²SCAN relaxations of a search, in our DFT code, 31 runs (168 atoms): 339 to 628 s each on 8 vCPUs (AMD EPYC).", "rough r²SCAN bands, with their saddles and descents, in our DFT code, 52 runs (168 atoms): 87 to 2,407 s each on 8 vCPUs (AMD EPYC, Intel Xeon).", "r²SCAN saddle search and single point, in our DFT code, 4 runs (168 atoms): 240 to 361 s each on 8 vCPUs (AMD EPYC).", "single points in HSE06, DD-PBE0, HISS, with the search for lower states, in our DFT code, 6 runs (168 atoms): 37 to 94 s each on one H200.", "HSE06 saddle search and single point, in our DFT code, 3 runs (168 atoms): 29 to 43 s each on one H200.", "r²SCAN relaxation and single point, in our DFT code, 3 runs (168 atoms): 268 to 291 s each on 8 vCPUs (AMD EPYC, Intel Xeon).", "HSE06 relaxation and single point, in our DFT code, 3 runs (168 atoms): 20 to 25 s each on one H200.", "the whole cell's rough r²SCAN force constants, by finite differences, in our DFT code, 4 runs (168 atoms): 172 to 199 s each on one H200."]}